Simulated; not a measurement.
{"formula": "SrIn2N2", "space_group": "P6_3/mmc", "property": "Seebeck coefficient against doping and temperature", "of": {"carriers": "holes"}, "method": {"name": "Boltzmann equation at a constant relaxation time, on r²SCAN's bands with spin–orbit coupling", "program": "The DFT code and BoltzTraP2 26.3.1", "known_error": "In our tests on 18 doped crystals with gaps under 1 eV in r²SCAN, it missed 76 measured coefficients by 24 μV/K in the median, and nine in ten by under 100. Our checks add no k-points between the lines that a note describes, so a value can occasionally be off by several times what they show, above all where many bands cross near an edge, as in a supercell."}, "notes": ["Each mass is that of one parabolic band with as many holes and the same conductivity or Seebeck coefficient. Those are of the holes alone, and count the undoped crystal's own among them.", "The values without an axis are for grains of all orientations side by side.", "While one sign of carrier conducts, the coefficient depends on how the relaxation time changes with energy, and not on its length. The second set of values has scattering in proportion to the density of states, which in doped crystals missed measurements by more, nearly always falling short, and sometimes had the wrong sign.", "Doping only moves the Fermi level in the static crystal's bands, which is crude at 10²¹ per cm³. Phonon drag and polarons are left out, and whether the crystal can be so doped or so heated isn't calculated."], "caution": "Some of these results are doubtful; see the notes after them.", "structure": {"cell": {"a": 3.51, "c": 16.485}, "sites": [["Sr", "2a", 0, 0, 0], ["In", "4f", "1/3", "2/3", 0.1652], ["N", "4f", "1/3", "2/3", 0.6019]], "relaxed_in": "r²SCAN", "starting_structure": "a guess, made by putting other elements into another crystal's structure, and relaxing or resizing it with learned potentials"}, "values": {"net_doping_per_cm3": [1e+18, 1e+19, 1e+20, 1e+21], "seebeck_coefficient_microvolt_per_K": {"300 K": [478, 282, 106, 32], "600 K": [556, 367, 180, 69], "900 K": [103, 414, 240, 106]}, "seebeck_coefficient_with_scattering_by_density_of_states_microvolt_per_K": {"300 K": [447, 251, 75, -18], "600 K": [368, 322, 134, -12], "900 K": [-368, 143, 174, 11]}, "seebeck_coefficient_by_axis_microvolt_per_K": {"a": {"300 K": [524, 327, 140, 30], "600 K": [576, 407, 214, 74], "900 K": [-175, 418, 270, 120]}, "c": {"300 K": [473, 277, 101, 33], "600 K": [553, 360, 173, 68], "900 K": [242, 414, 233, 102]}}, "conductivity_over_relaxation_time_1e18_per_ohm_m_s": {"300 K": [0.076, 0.74, 6.2, 32], "600 K": [0.059, 0.58, 5.3, 31], "900 K": [0.11, 0.47, 4.3, 28]}, "conductivity_over_relaxation_time_by_axis_1e18_per_ohm_m_s": {"a": {"300 K": [0.011, 0.12, 1.3, 11], "600 K": [0.013, 0.13, 1.3, 10], "900 K": [0.055, 0.13, 1.2, 9.5]}, "c": {"300 K": [0.2, 2.0, 16, 73], "600 K": [0.15, 1.5, 13, 71], "900 K": [0.22, 1.2, 11, 65]}}, "undoped_seebeck_coefficient_microvolt_per_K": {"300 K": -498, "600 K": -272, "900 K": -198}, "undoped_seebeck_coefficient_with_scattering_by_density_of_states_microvolt_per_K": {"300 K": -1024, "600 K": -514, "900 K": -342}, "undoped_seebeck_coefficient_by_axis_microvolt_per_K": {"a": {"300 K": -953, "600 K": -484, "900 K": -336}, "c": {"300 K": null, "600 K": -111, "900 K": -84}}, "undoped_conductivity_over_relaxation_time_1e18_per_ohm_m_s": {"300 K": 1e-05, "600 K": 0.011, "900 K": 0.14}, "undoped_conductivity_over_relaxation_time_by_axis_1e18_per_ohm_m_s": {"a": {"300 K": 6.2e-06, "600 K": 0.0069, "900 K": 0.092}, "c": {"300 K": 1.8e-05, "600 K": 0.018, "900 K": 0.22}}, "undoped_carriers_of_each_sign_per_cm3": {"300 K": 33000000000000.0, "600 K": 4e+16, "900 K": 5.9e+17}, "fermi_level_below_the_valence_band_top_eV": {"300 K": [-0.09, -0.03, 0.06, 0.3], "600 K": [-0.23, -0.11, 0.03, 0.27], "900 K": [-0.38, -0.22, -0.03, 0.24]}, "conductivity_mass_in_electron_masses": {"300 K": [0.37, 0.38, 0.45, 0.88], "600 K": [0.48, 0.48, 0.53, 0.92], "900 K": [0.6, 0.61, 0.65, 1.0]}, "seebeck_mass_in_electron_masses": {"300 K": [0.89, 0.88, 0.83, 1.1], "600 K": [0.87, 0.87, 0.87, 1.2], "900 K": [0.94, 0.94, 0.97, 1.3]}, "highest_power_factor_over_relaxation_time_1e10_W_per_m_K2_s": {"300 K": 8.1, "600 K": 17, "900 K": 32}, "doping_at_that_power_factor_per_cm3": {"300 K": 4e+19, "600 K": 1e+20, "900 K": 1e+21}, "seebeck_coefficient_at_that_power_factor_microvolt_per_K": {"300 K": 165, "600 K": 158, "900 K": 106}, "gap_of_these_bands_eV": 0.62}, "ground_state": {"method": "r²SCAN", "program": "dft", "energy_above_hull_meV_per_atom": 0, "magnetic_order": "none"}, "notes_on_the_results": {"notes": ["The undoped crystal's own electrons and holes change the coefficient by 10 μV/K or more up to 10¹⁹ per cm³ at 900 K, and the second set's often at heavier doping and lower temperature too. Those values hang on the gap, and on giving electrons and holes the same relaxation time. r²SCAN usually makes a gap too narrow. HSE06 gives these bands a gap of 1.12 eV.", "The bands have a gap of 0.62 eV, against a gap of 0.62 eV without spin–orbit coupling.", "The sums count the calculated bands' states within 1.2 eV of the band edges, with BoltzTraP2's limit on the Fermi function's argument (fd._FD_XMAX) set to 60. For the second set, our script finds the mean squared velocity at each energy in bins of 0.005 meV, on up to eight randomly shifted k-meshes.", "BoltzTraP2 interpolated the bands from 219 k-points that symmetry leaves distinct, and misses further points near the edges by about 1 meV. The crystal's lattice planes lie up to 16.5 Å apart, so each k-point near a band edge was put on a line of 12 across the zone, at right angles to those planes. As a check, the sums were repeated with lines of half as many, and with a Fourier series that is smoother from one line to the next, each time with other random shifts. That changes the given tables of Seebeck coefficients and conductivities by 5% or less, with a coefficient's size taken as at least 86 μV/K and at most 500. Any that it changes by over 5%, or doesn't give, is null, as is an axis's coefficient wherever its conductivity is. So is any mass or power factor that rests on one, or itself changes by over 10%, or whose best doping isn't settled.", "The undoped values hang on the gap, and the coefficient above all on the assumption that electrons and holes have the same relaxation time. At 300 and 600 K they hold only for a perfect crystal, since a real one's defects can outnumber so few carriers.", "The highest power factor is sought among the dopings of 10¹⁷ to 10²¹ per cm³ that give the coefficient the carriers' own sign, and leave the Fermi level within 0.5 eV of the gap. At 900 K it is still rising at one of those limits.", "The remaining notes are on the crystal's structure and ground state.", "At its size, the gap in r²SCAN is typically 20 to 40% too narrow, by our tests, and can be under half the real one."]}, "run_times": {"this_property": ["r²SCAN+SOC single point with band energies, 3 runs (10 atoms, 128 k-points): from 8 s (bands at 32 k-points) to 19 s (bands at 20 k-points) on 16 vCPUs, summing to 38 s.", "r²SCAN+SOC single point with band energies (10 atoms, 128 k-points, bands at 3 k-points): 29 s on 4 vCPUs (Intel Xeon).", "r²SCAN+SOC single point with band energies (10 atoms, 128 k-points, bands at 155 k-points): 74 s on 4 vCPUs (Intel Xeon).", "BoltzTraP2, band interpolation and Boltzmann transport, 3 runs (10 atoms, 12 bands): from 34 s to 59 s (both of those: 219 irreducible k-points) on 4 vCPUs (AMD EPYC), summing to 2.5 min.", "Together these used 27 vCPU-minutes."]}}